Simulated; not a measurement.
{"material": "Pnnm Bi₂O₂S(021) on P-3m1 La₂O₃(01-11)", "family": "junctions of semiconductors and insulators", "design": {"substrate": "La2O3", "film": "Bi2O2S", "fit": 1}, "method": "One abrupt interface between two stoichiometric slabs in vacuum, at 0 K, with the film strained to the substrate. Indices are on the axes of each space group's standard setting. Each crystal was relaxed beforehand in r²SCAN+rVV10 in VASP. The learned potential PET-MAD ranked its faces and endings, and with D3 chose the arrangement, and but for magnetic metals and some other magnets set the film's thinning and inner displacements and each slab's far face, which DFT holds as they are. r²SCAN+rVV10 in our DFT code (PAW, 480 eV, dipole correction) relaxed up to 6 Å on each side of the interface, and the same atoms of each slab alone, for up to three pairs of endings. The values are those of the pair with the highest work of separation less the cost of its two cuts, which is the potential's less what the bare slabs gain in DFT. Band edges are those of the unstrained bulk crystals in HSE06, plus any spin–orbit shift, lined up by the atoms' potentials in each slab's middle, and followed to the interface along any field there. The spin–orbit shifts of Bi₂O₂S are HSE06's own, on that build. They're how far the whole zone's edges move, against the mean potential, when the coupling is turned on. The spin–orbit shifts of La₂O₃ are from r²SCAN in VASP.", "check_against_measurements": {"summary": "The valence offsets were compared with published measurements on 103 pairs, whatever face was measured, and the conduction offsets on 40, many of them derived from measured gaps. They were 0.91 and 0.93 eV off (root mean square). Half of the valence offsets were within 0.38 eV, but 19 missed by over 1 eV, and the worst by 3.9 eV. Sorted afterwards, those with a face that is said to be made neutral by a partly filled plane, or with a warning of a field, did no better than predicting no change, and those with a gap of over 6 eV were about 1.2 eV off. The work and the dipole are unchecked. About a fifth of the library was added after this comparison: most of its magnets, ordered alloys and semimetals, every crystal of over 24 atoms, and those with Pr, Nd or a noble gas.", "properties": {"valence offset": {"bar": "missed, with a mean error in a change of 0.92 eV, against a bar of 0.35 and 1.76 for predicting no change", "least_change_taken_as_resolved": "0.95 eV"}, "conduction offset": {"bar": "missed, with a mean error in a change of 0.70 eV, against a bar of 0.35 and 1.42 for predicting no change", "least_change_taken_as_resolved": "0.95 eV"}}}, "warnings": ["Nothing tests how far the two crystals would react in time, or whether this interface could be grown. Other faces, endings or oxygen contents can give very different values."], "caution": "Some of these results are doubtful; see the notes after them.", "substrate": {"formula": "La2O3", "space_group": "P-3m1", "lattice_lengths_A": [3.924, 3.924, 6.077], "face": "(01-11)", "cells_in_the_ending": 1, "outer_planes_before_relaxing": "O, LaO at 0.8 Å, La at 1.2 Å, O at 1.9 Å", "on_the_relaxed_bare_face": "each element's outermost atom lies at a depth of 0.0 Å for O and 0.6 Å for La", "hse06_gap_eV": 5.27, "r2scan_rvv10_gap_without_spin_orbit_coupling_eV": 4.18, "spin_orbit_coupling_included": true, "bare_ionisation_energy_eV": 5.92, "bare_electron_affinity_eV": 0.65}, "film": {"formula": "Bi2O2S", "space_group": "Pnnm", "lattice_lengths_A": [3.871, 11.922, 3.836], "face": "(021)", "cells_in_the_ending": 1, "outer_planes_before_relaxing": "Bi, O₂S at 0.7 Å, Bi₂ at 1.5 Å, O₂S at 2.3 Å (the cut goes through a plane of Bi₂, and leaves it partly filled, with Bi)", "on_the_relaxed_bare_face": "each element's outermost atom lies at a depth of 0.0 Å for Bi, 0.4 Å for O and 0.6 Å for S", "note": "The lattice lengths are the unstrained crystal's, and the bare levels the strained film's.", "hse06_gap_eV": 1.23, "r2scan_rvv10_gap_without_spin_orbit_coupling_eV": 1.17, "spin_orbit_coupling_included": true, "bare_ionisation_energy_eV": 5.4, "bare_electron_affinity_eV": 4.17}, "fit": "1 cell of Bi₂O₂S(021) on 2 of La₂O₃(01-11), with [100] along [2-1-10], in 54.6 Å² and 140 atoms; the film is strained by +1.4% and −1.8% in the plane and +0.6% along its normal", "values": {"valence_offset_eV": 1.38, "conduction_offset_eV": -2.66, "work_of_separation_J_per_m2": 0.82, "shortest_distance_across_A": 2.27, "interface_dipole_eV": 0.86, "alignment": "straddling (type I), with the lower conduction edge in Bi₂O₂S and the higher valence edge in Bi₂O₂S"}, "standard_errors": {}, "definitions": {"valence_offset_eV": "The film's valence edge less the substrate's.", "conduction_offset_eV": "The film's conduction edge less the substrate's.", "work_of_separation_J_per_m2": "The energy to part the interface into two relaxed slabs, with the film still strained.", "shortest_distance_across_A": "The shortest distance between an atom of the substrate and one of the film.", "interface_dipole_eV": "How far joining raises the film's levels against the substrate's, from where a common vacuum level puts them."}, "search": ["the learned potential PET-MAD, with D3's dispersion, relaxed 32 placings, and has a work of separation of 0.88 J/m² for this one", "La₂O₃ ends, before relaxing and in one cell of its face, in O, LaO at 0.8 Å, La at 1.2 Å, O at 1.9 Å", "Bi₂O₂S ends, before relaxing and in one cell of its face, in Bi, O₂S at 0.7 Å, Bi₂ at 1.5 Å, O₂S at 2.3 Å (the cut goes through a plane of Bi₂, and leaves it partly filled, with Bi)"], "other_endings": [], "bonding": "shortest distance across 2.27 Å (Bi–O, the film's atom first); contacts within 1.17 times their covalent radii and 0.7 Å of both atoms' shortest: Bi–O 1.8 per nm² at 2.27 Å, O–La 3.7 per nm² at 2.51–2.64 Å, S–La 1.8 per nm² at 3.21 Å", "structure": {"cell_A": [[3.924, 0.0, 0.0], [0.0, 13.926, 0.0], [0.0, 0.0, 57.6]], "symbols": "O La O La O O La O La O O La O La O O La O La O O La O La O O La O La O O La O La O O La O La O O La O La O O La O La O O La O La O O La O La O O La O La O O La O La O Bi O S O Bi Bi O S O Bi Bi O S O Bi Bi O S O Bi Bi O S O Bi Bi O S O Bi Bi O S O Bi Bi O S O Bi Bi O S O Bi Bi O S O Bi Bi O S O Bi Bi O S O Bi Bi O S O Bi Bi O S O Bi", "substrate_atoms": 70, "positions_from_the_learned_potential_A": [[1.96, 5.97, 7.28], [3.92, 4.84, 7.86], [1.97, 2.83, 8.29], [3.92, 1.05, 8.42], [1.96, 13.87, 9.07], [0.0, 4.35, 10.14], [1.96, 3.18, 10.76], [3.92, 1.31, 10.97], [0.0, 6.43, 11.35], [1.96, 5.31, 11.99], [1.96, 2.65, 13.09], [0.0, 1.53, 13.75], [0.0, 6.63, 14.01], [1.96, 4.78, 14.28], [0.0, 3.65, 14.94], [3.92, 0.99, 16.05], [0.0, 6.83, 16.72], [1.96, 4.98, 16.98], [3.92, 3.12, 17.24], [1.96, 1.99, 17.91], [3.92, 6.3, 19.02], [1.96, 5.17, 19.69], [0.0, 3.32, 19.95], [1.96, 1.46, 20.21], [0.0, 0.34, 20.88], [1.98, 4.69, 21.97], [0.01, 3.54, 22.59], [1.87, 1.69, 22.88], [2.0, 6.77, 23.25], [0.05, 5.59, 23.88], [3.75, 2.93, 24.81], [1.8, 1.83, 25.44], [3.89, 0.13, 25.63], [3.65, 4.88, 26.17], [1.73, 3.78, 26.61], [3.92, 12.93, 7.28], [1.96, 11.8, 7.86], [0.0, 9.79, 8.29], [1.96, 8.01, 8.42], [3.92, 6.9, 9.07], [1.96, 11.31, 10.14], [3.92, 10.14, 10.76], [1.96, 8.27, 10.97], [1.96, 13.4, 11.35], [0.0, 12.28, 11.99], [3.92, 9.62, 13.09], [1.96, 8.49, 13.75], [1.96, 13.6, 14.01], [3.92, 11.74, 14.28], [1.96, 10.62, 14.94], [1.96, 7.96, 16.05], [1.96, 13.79, 16.72], [0.0, 11.94, 16.98], [1.96, 10.09, 17.24], [0.0, 8.96, 17.91], [1.96, 13.26, 19.02], [0.0, 12.13, 19.69], [1.96, 10.28, 19.95], [3.92, 8.43, 20.21], [1.96, 7.3, 20.88], [0.0, 11.57, 21.96], [1.97, 10.47, 22.67], [0.07, 8.67, 23.1], [3.92, 13.73, 23.13], [1.95, 12.6, 23.76], [2.09, 10.1, 25.03], [0.06, 9.02, 25.7], [2.28, 7.17, 25.78], [2.16, 12.27, 26.11], [0.22, 11.2, 26.9], [3.08, 3.56, 50.32], [0.92, 4.8, 49.89], [0.82, 1.58, 49.69], [0.41, 11.78, 49.63], [2.12, 12.82, 48.97], [0.43, 9.72, 48.71], [2.41, 10.74, 48.11], [2.63, 7.41, 47.98], [2.89, 3.91, 48.21], [1.03, 5.12, 47.77], [3.02, 1.88, 47.14], [0.96, 2.9, 46.48], [0.85, 13.33, 46.58], [0.46, 9.87, 46.52], [2.34, 10.84, 45.79], [0.26, 7.63, 45.55], [2.43, 8.82, 44.87], [2.68, 5.34, 44.87], [2.91, 1.9, 44.86], [1.06, 2.96, 44.21], [3.02, 13.72, 43.91], [0.95, 0.84, 43.25], [0.71, 11.29, 43.25], [0.47, 7.84, 43.24], [2.31, 8.9, 42.58], [0.36, 5.74, 42.29], [2.43, 6.78, 41.63], [2.68, 3.31, 41.62], [2.91, 13.78, 41.62], [1.06, 0.92, 40.96], [3.02, 11.68, 40.67], [0.95, 12.73, 40.01], [0.71, 9.26, 40.0], [0.47, 5.8, 39.99], [2.31, 6.86, 39.34], [0.36, 3.7, 39.05], [2.43, 4.74, 38.38], [2.68, 1.27, 38.37], [2.91, 11.74, 38.37], [1.06, 12.8, 37.72], [3.02, 9.64, 37.42], [0.95, 10.69, 36.76], [0.71, 7.22, 36.76], [0.47, 3.76, 36.75], [2.31, 4.82, 36.09], [0.36, 1.66, 35.8], [2.43, 2.7, 35.14], [2.68, 13.15, 35.13], [2.91, 9.7, 35.13], [1.06, 10.76, 34.47], [3.02, 7.61, 34.18], [0.98, 8.65, 33.54], [0.7, 5.16, 33.53], [0.44, 1.71, 33.52], [2.23, 2.86, 32.87], [0.32, 13.57, 32.52], [2.39, 0.68, 31.84], [2.7, 11.15, 31.86], [2.97, 7.7, 31.92], [1.08, 8.75, 31.32], [3.19, 5.5, 30.79], [1.07, 6.64, 30.33], [0.55, 3.03, 30.36], [0.4, 13.74, 30.19], [2.38, 0.95, 29.69], [0.25, 11.68, 29.17], [2.32, 12.71, 28.56], [2.83, 9.05, 28.7], [3.05, 5.71, 28.57], [1.44, 7.02, 28.14]], "relaxed_positions_A": [[1.96, 5.97, 7.28], [3.92, 4.84, 7.86], [1.97, 2.83, 8.29], [3.92, 1.05, 8.42], [1.96, 13.87, 9.07], [0.0, 4.35, 10.14], [1.96, 3.18, 10.76], [3.92, 1.31, 10.97], [0.0, 6.43, 11.35], [1.96, 5.31, 11.99], [1.96, 2.65, 13.09], [0.0, 1.53, 13.75], [0.0, 6.63, 14.01], [1.96, 4.78, 14.28], [0.0, 3.65, 14.94], [3.92, 0.99, 16.05], [0.0, 6.83, 16.72], [1.96, 4.98, 16.98], [3.92, 3.12, 17.24], [1.96, 1.99, 17.91], [3.92, 6.3, 19.02], [1.96, 5.17, 19.69], [0.0, 3.32, 19.95], [1.96, 1.46, 20.21], [0.0, 0.34, 20.88], [1.97, 4.65, 21.97], [-0.0, 3.52, 22.61], [1.87, 1.66, 22.9], [1.99, 6.74, 23.26], [0.03, 5.57, 23.89], [3.76, 2.88, 24.83], [1.8, 1.79, 25.48], [3.91, 0.08, 25.68], [3.66, 4.85, 26.18], [1.73, 3.76, 26.64], [3.92, 12.93, 7.28], [1.96, 11.8, 7.86], [0.0, 9.79, 8.29], [1.96, 8.01, 8.42], [3.92, 6.9, 9.07], [1.96, 11.31, 10.14], [3.92, 10.14, 10.76], [1.96, 8.27, 10.97], [1.96, 13.4, 11.35], [0.0, 12.28, 11.99], [3.92, 9.62, 13.09], [1.96, 8.49, 13.75], [1.96, 13.6, 14.01], [3.92, 11.74, 14.28], [1.96, 10.62, 14.94], [1.96, 7.96, 16.05], [1.96, 13.79, 16.72], [0.0, 11.94, 16.98], [1.96, 10.09, 17.24], [0.0, 8.96, 17.91], [1.96, 13.26, 19.02], [0.0, 12.13, 19.69], [1.96, 10.28, 19.95], [3.92, 8.43, 20.21], [1.96, 7.3, 20.88], [0.01, 11.54, 21.97], [1.97, 10.45, 22.7], [0.06, 8.63, 23.13], [3.92, 13.7, 23.14], [1.96, 12.59, 23.8], [2.09, 10.05, 25.06], [0.06, 8.96, 25.75], [2.24, 7.12, 25.82], [2.17, 12.22, 26.15], [0.22, 11.16, 26.97], [3.08, 3.52, 50.37], [0.93, 4.77, 49.94], [0.82, 1.54, 49.74], [0.41, 11.75, 49.68], [2.12, 12.78, 49.02], [0.43, 9.68, 48.76], [2.41, 10.71, 48.17], [2.64, 7.37, 48.03], [2.89, 3.88, 48.26], [1.03, 5.08, 47.83], [3.03, 1.84, 47.19], [0.96, 2.87, 46.53], [0.85, 13.29, 46.63], [0.47, 9.83, 46.57], [2.34, 10.8, 45.84], [0.26, 7.59, 45.6], [2.43, 8.78, 44.93], [2.68, 5.31, 44.92], [2.92, 1.86, 44.91], [1.07, 2.92, 44.26], [3.03, 13.68, 43.96], [0.96, 0.8, 43.3], [0.72, 11.26, 43.3], [0.47, 7.8, 43.29], [2.32, 8.86, 42.63], [0.36, 5.7, 42.34], [2.43, 6.74, 41.68], [2.68, 3.27, 41.67], [2.92, 13.74, 41.67], [1.07, 0.88, 41.01], [3.03, 11.65, 40.72], [0.96, 12.69, 40.06], [0.72, 9.22, 40.05], [0.47, 5.76, 40.05], [2.32, 6.82, 39.39], [0.36, 3.67, 39.1], [2.43, 4.7, 38.44], [2.68, 1.23, 38.43], [2.92, 11.71, 38.42], [1.07, 12.77, 37.77], [3.03, 9.61, 37.47], [0.96, 10.65, 36.81], [0.72, 7.18, 36.81], [0.47, 3.72, 36.8], [2.32, 4.78, 36.14], [0.36, 1.63, 35.85], [2.43, 2.67, 35.19], [2.68, 13.12, 35.18], [2.92, 9.67, 35.18], [1.07, 10.73, 34.52], [3.03, 7.57, 34.23], [0.98, 8.6, 33.6], [0.7, 5.1, 33.59], [0.45, 1.65, 33.57], [2.22, 2.81, 32.92], [0.33, 13.52, 32.56], [2.39, 0.62, 31.88], [2.7, 11.07, 31.95], [2.97, 7.65, 31.97], [1.1, 8.72, 31.37], [3.18, 5.47, 30.85], [1.07, 6.59, 30.38], [0.54, 2.96, 30.44], [0.41, 13.68, 30.23], [2.38, 0.89, 29.74], [0.27, 11.61, 29.2], [2.32, 12.63, 28.62], [2.76, 9.0, 28.72], [3.05, 5.64, 28.63], [1.44, 6.92, 28.19]], "largest_force_eV_per_A": 0.044}, "notes_on_the_results": {"warnings": ["Bi₂O₂S's bare levels, and so the dipole, are those of its partly filled plane, and may be far from a real surface's. So may the line-up, where the crystals hardly bond.", "The comparison with measurements had no search of the whole zone, and took every spin–orbit shift from r²SCAN, so it doesn't test how the edges of Bi₂O₂S are found here."]}, "run_times": ["structure search with the learned potential PET-MAD and D3 (140 atoms): 400 s on 16 vCPUs (AMD EPYC).", "r²SCAN+rVV10 potentials and edges of a bulk crystal in our DFT code, 2 runs (5 to 10 atoms): 5 to 6 s each on 16 vCPUs (AMD EPYC).", "HSE06 band edges of a bulk crystal in our DFT code, 2 runs (5 to 10 atoms): 7 to 12 s each on 16 vCPUs (AMD EPYC).", "r²SCAN+rVV10 relaxation of a slab in our DFT code, 3 runs (70 to 140 atoms): 66 to 443 s each on 16 vCPUs (AMD EPYC, Intel Xeon).", "r²SCAN+rVV10 single point of a slab in our DFT code, 3 runs (70 to 140 atoms): 34 to 203 s each on 16 vCPUs (AMD EPYC, Intel Xeon).", "HSE06 band edges of La₂O₃, at listed points and over the zone, in our DFT code (5 atoms): 16 s on 16 vCPUs (Intel Xeon).", "HSE06 band edges of Bi₂O₂S, at listed points and over the zone, in our DFT code (10 atoms): 16 s on 16 vCPUs (AMD EPYC).", "HSE06 band edges of Bi₂O₂S over the zone, without and with spin–orbit coupling, each started from r²SCAN, in our DFT code (10 atoms): 203 s on 16 vCPUs (Intel Xeon)."]}